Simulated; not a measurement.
{"material": "R-3m YOF(0001) on R-3m Ge₄As₂Te₇(0001)", "family": "junctions of semiconductors and insulators", "design": {"substrate": "Ge4As2Te7", "film": "YOF", "fit": 1}, "method": "One abrupt interface between two stoichiometric slabs in vacuum, at 0 K, with the film strained to the substrate. Indices are on the axes of each space group's standard setting. Each crystal was relaxed beforehand in r²SCAN+rVV10 in VASP. The learned potential PET-MAD ranked its faces and endings, and with D3 chose the arrangement, and but for magnetic metals and some other magnets set the film's thinning and inner displacements and each slab's far face, which DFT holds as they are. r²SCAN+rVV10 in our DFT code (PAW, 480 eV, dipole correction) relaxed up to 6 Å on each side of the interface, and the same atoms of each slab alone, for up to three pairs of endings. The values are those of the pair with the highest work of separation less the cost of its two cuts, which is the potential's less what the bare slabs gain in DFT. Band edges are those of the unstrained bulk crystals in HSE06, plus any spin–orbit shift, lined up by the atoms' potentials in each slab's middle, and followed to the interface along any field there. The spin–orbit shifts of Ge₄As₂Te₇ are HSE06's own, on that build. They're how far the whole zone's edges move, against the mean potential, when the coupling is turned on. The spin–orbit shifts of YOF are from r²SCAN in VASP.", "check_against_measurements": {"summary": "The valence offsets were compared with published measurements on 103 pairs, whatever face was measured, and the conduction offsets on 40, many of them derived from measured gaps. They were 0.91 and 0.93 eV off (root mean square). Half of the valence offsets were within 0.38 eV, but 19 missed by over 1 eV, and the worst by 3.9 eV. Sorted afterwards, those with a face that is said to be made neutral by a partly filled plane, or with a warning of a field, did no better than predicting no change, and those with a gap of over 6 eV were about 1.2 eV off. The work and the dipole are unchecked. About a fifth of the library was added after this comparison: most of its magnets, ordered alloys and semimetals, every crystal of over 24 atoms, and those with Pr, Nd or a noble gas.", "properties": {"valence offset": {"bar": "missed, with a mean error in a change of 0.92 eV, against a bar of 0.35 and 1.76 for predicting no change", "least_change_taken_as_resolved": "0.95 eV"}, "conduction offset": {"bar": "missed, with a mean error in a change of 0.70 eV, against a bar of 0.35 and 1.42 for predicting no change", "least_change_taken_as_resolved": "0.95 eV"}}}, "known_limit": "Our DFT code often warns that a k-mesh, which is shifted off Γ, lacks the crystal's symmetry. For 107 bulk crystals with that warning, the HSE06 gaps were within 0.1 eV of VASP's. Its effect on the slabs is untested.", "warnings": ["Nothing tests how far the two crystals would react in time, or whether this interface could be grown. Other faces, endings or oxygen contents can give very different values."], "caution": "Some of these results are doubtful; see the notes after them.", "substrate": {"formula": "Ge4As2Te7", "space_group": "R-3m", "lattice_lengths_A": [4.142, 4.142, 70.963], "face": "(0001)", "cells_in_the_ending": 1, "outer_planes_before_relaxing": "Te, As at 1.5 Å", "on_the_relaxed_bare_face": "each element's outermost atom lies at a depth of 0.0 Å for Te, 1.5 Å for As and 5.0 Å for Ge", "hse06_gap_eV": 0.12, "r2scan_rvv10_gap_without_spin_orbit_coupling_eV": 0.11, "spin_orbit_coupling_included": true, "bare_ionisation_energy_eV": 4.48, "bare_electron_affinity_eV": 4.35}, "film": {"formula": "YOF", "space_group": "R-3m", "lattice_lengths_A": [3.786, 3.786, 18.832], "face": "(0001)", "cells_in_the_ending": 1, "outer_planes_before_relaxing": "F, Y at 1.0 Å, O at 1.6 Å", "on_the_relaxed_bare_face": "each element's outermost atom lies at a depth of 0.0 Å for F, 1.1 Å for Y and 1.8 Å for O", "note": "The lattice lengths are the unstrained crystal's, and the bare levels the strained film's.", "hse06_gap_eV": 6.66, "r2scan_rvv10_gap_without_spin_orbit_coupling_eV": 5.47, "spin_orbit_coupling_included": true, "bare_ionisation_energy_eV": 7.71, "bare_electron_affinity_eV": 1.05}, "fit": "9 cells of YOF(0001) on 7 of Ge₄As₂Te₇(0001), with [11-20] along [41-50], in 104.0 Å² and 253 atoms; the film is strained by −3.5% and −3.5% in the plane and +3.7% along its normal", "values": {"valence_offset_eV": -3.17, "conduction_offset_eV": 3.37, "work_of_separation_J_per_m2": 0.24, "shortest_distance_across_A": 3.17, "interface_dipole_eV": 0.07, "alignment": "straddling (type I), with the lower conduction edge in Ge₄As₂Te₇ and the higher valence edge in Ge₄As₂Te₇"}, "standard_errors": {}, "definitions": {"valence_offset_eV": "The film's valence edge less the substrate's.", "conduction_offset_eV": "The film's conduction edge less the substrate's.", "work_of_separation_J_per_m2": "The energy to part the interface into two relaxed slabs, with the film still strained.", "shortest_distance_across_A": "The shortest distance between an atom of the substrate and one of the film.", "interface_dipole_eV": "How far joining raises the film's levels against the substrate's, from where a common vacuum level puts them."}, "search": ["the learned potential PET-MAD, with D3's dispersion, relaxed 32 placings, and has a work of separation of 0.27 J/m² for this one", "Ge₄As₂Te₇ ends, before relaxing and in one cell of its face, in Te, As at 1.5 Å", "YOF ends, before relaxing and in one cell of its face, in F, Y at 1.0 Å, O at 1.6 Å"], "other_endings": [], "bonding": "shortest distance across 3.17 Å (F–Te, the film's atom first); contacts within 1.17 times their covalent radii and 0.7 Å of both atoms' shortest: none", "structure": {"cell_A": [[-2.071, 10.762, 0.0], [-8.285, -7.175, 0.0], [0.0, 0.0, 56.0]], "symbols": "Te As Te Ge Te Ge Te Ge Te Ge Te As Te Te As Te Ge Te Ge Te Ge Te Ge Te As Te Te As Te Ge Te Ge Te Ge Te Ge Te As Te Te As Te Ge Te Ge Te Ge Te Ge Te As Te Te As Te Ge Te Ge Te Ge Te Ge Te As Te Te As Te Ge Te Ge Te Ge Te Ge Te As Te Te As Te Ge Te Ge Te Ge Te Ge Te As Te F Y O O Y F F Y O O Y F F Y O O Y F F Y O O Y F F Y O O Y F F Y O O Y F F Y O O Y F F Y O O Y F F Y O O Y F F Y O O Y F F Y O O Y F F Y O O Y F F Y O O Y F F Y O O Y F F Y O O Y F F Y O O Y F F Y O O Y F F Y O O Y F F Y O O Y F F Y O O Y F F Y O O Y F F Y O O Y F F Y O O Y F F Y O O Y F F Y O O Y F F Y O O Y F F Y O O Y F", "substrate_atoms": 91, "positions_from_the_learned_potential_A": [[-4.14, 7.18, 7.08], [-6.21, -1.2, 8.61], [-4.14, -2.39, 10.45], [-6.21, -3.59, 12.11], [-6.21, -1.2, 13.91], [-4.14, -2.39, 15.62], [-6.21, -3.59, 17.38], [-6.21, -1.2, 19.14], [-4.14, -2.39, 20.86], [-4.14, -0.0, 22.65], [-6.21, -1.19, 24.27], [-4.13, -2.39, 26.17], [-8.29, 0.03, 27.7], [-4.14, 0.0, 7.08], [-8.28, 2.39, 8.61], [-6.21, 1.2, 10.45], [-8.28, 0.0, 12.11], [-8.28, 2.39, 13.91], [-6.21, 1.2, 15.62], [-8.28, 0.0, 17.38], [-8.28, 2.39, 19.14], [-6.21, 1.2, 20.86], [-6.21, 3.59, 22.65], [-8.29, 2.39, 24.33], [-6.22, 1.21, 26.17], [-0.01, 0.01, 27.72], [-10.35, 3.59, 7.08], [-4.14, 2.39, 8.61], [-2.07, 1.2, 10.45], [-4.14, 0.0, 12.11], [-4.14, 2.39, 13.91], [-2.07, 1.2, 15.62], [-4.14, 0.0, 17.38], [-4.14, 2.39, 19.14], [-2.07, 1.2, 20.86], [-2.07, 3.59, 22.65], [-4.14, 2.4, 24.32], [-2.06, 1.18, 26.18], [-6.21, 3.54, 27.69], [-2.07, 3.59, 7.08], [-6.21, 5.98, 8.61], [-4.14, 4.78, 10.45], [-6.21, 3.59, 12.11], [-6.21, 5.98, 13.91], [-4.14, 4.78, 15.62], [-6.21, 3.59, 17.38], [-6.21, 5.98, 19.14], [-4.14, 4.78, 20.86], [-4.14, 7.17, 22.65], [-6.21, 5.97, 24.32], [-4.14, 4.79, 26.15], [-6.24, -3.58, 27.7], [-6.21, 3.59, 7.08], [-8.28, -4.78, 8.61], [-8.28, 4.78, 10.45], [-10.36, 3.59, 12.11], [-8.28, -4.78, 13.91], [-8.28, 4.78, 15.62], [0.0, 0.0, 17.38], [-8.28, -4.78, 19.14], [-8.28, 4.78, 20.86], [-6.21, -3.59, 22.65], [-8.27, -4.78, 24.33], [-8.31, 4.78, 26.18], [-2.04, 3.63, 27.68], [-6.21, -3.59, 7.08], [-2.07, 5.98, 8.61], [-8.28, -2.39, 10.45], [-2.07, 3.59, 12.11], [-2.07, 5.98, 13.91], [-8.28, -2.39, 15.62], [-2.07, 3.59, 17.38], [-2.07, 5.98, 19.14], [-8.28, -2.39, 20.86], [-8.28, -0.0, 22.65], [-2.08, 5.99, 24.32], [-8.29, -2.4, 26.17], [-4.2, 7.19, 27.69], [-8.28, 0.0, 7.08], [-2.07, -1.2, 8.61], [-2.07, 8.37, 10.45], [-4.14, 7.17, 12.11], [-2.07, -1.2, 13.91], [-2.07, 8.37, 15.62], [-4.14, 7.17, 17.38], [-2.07, -1.2, 19.14], [-2.07, 8.37, 20.86], [-0.0, -0.0, 22.65], [-2.08, -1.18, 24.32], [-2.06, 8.39, 26.18], [-4.13, -0.01, 27.7], [-2.05, 5.26, 48.92], [-3.43, 6.85, 47.79], [-4.12, 4.85, 47.17], [-3.43, 6.85, 45.47], [-2.74, -2.32, 44.86], [-2.05, 5.25, 43.75], [-9.64, 0.07, 42.38], [-2.05, 5.25, 41.28], [-3.43, 6.85, 40.67], [-2.05, 5.25, 38.95], [-3.43, 6.85, 38.34], [-4.12, 4.85, 37.24], [-3.43, 6.85, 35.84], [-2.74, -2.32, 34.75], [-2.05, 5.25, 34.13], [-9.64, 0.07, 32.42], [-2.05, 5.24, 31.84], [-3.4, 6.83, 30.69], [-2.74, 8.84, 48.92], [-2.05, -0.33, 47.79], [-2.74, -2.32, 47.17], [-2.05, -0.33, 45.47], [-3.43, 1.27, 44.86], [-2.74, 8.84, 43.75], [-8.26, -7.1, 42.38], [-2.74, 8.84, 41.28], [-2.05, -0.33, 40.67], [-2.74, 8.84, 38.95], [-2.05, -0.33, 38.34], [-2.74, -2.32, 37.24], [-2.05, -0.33, 35.84], [-3.44, 1.26, 34.75], [-2.74, 8.84, 34.12], [-8.26, -7.11, 32.43], [-2.73, 8.84, 31.83], [-2.04, -0.33, 30.65], [-1.36, 1.67, 48.92], [-2.74, 3.26, 47.79], [-3.43, 1.27, 47.17], [-2.74, 3.26, 45.47], [-4.12, 4.85, 44.86], [-1.36, 1.67, 43.75], [-8.95, -3.52, 42.38], [-1.36, 1.66, 41.28], [-2.74, 3.26, 40.67], [-1.36, 1.67, 38.95], [-2.74, 3.26, 38.34], [-3.43, 1.27, 37.24], [-2.74, 3.26, 35.84], [-4.12, 4.85, 34.75], [-1.36, 1.66, 34.13], [-8.95, -3.53, 32.42], [-1.36, 1.66, 31.83], [-2.76, 3.24, 30.69], [-7.57, 0.47, 48.92], [-8.95, 2.06, 47.79], [-9.64, 0.07, 47.17], [-8.95, 2.06, 45.47], [-8.26, -7.1, 44.86], [-7.57, 0.47, 43.75], [-6.88, 2.46, 42.38], [-7.57, 0.47, 41.28], [-8.95, 2.06, 40.67], [-7.57, 0.47, 38.95], [-8.95, 2.06, 38.34], [-9.64, 0.07, 37.24], [-8.95, 2.06, 35.84], [-8.26, -7.11, 34.75], [-7.57, 0.47, 34.12], [-6.89, 2.46, 32.42], [-7.57, 0.47, 31.81], [-8.95, 2.08, 30.65], [-8.26, 4.06, 48.92], [-7.57, -5.11, 47.79], [-8.26, -7.1, 47.17], [-7.57, -5.11, 45.47], [-8.95, -3.52, 44.86], [-8.26, 4.06, 43.75], [-5.5, -4.71, 42.38], [-8.26, 4.06, 41.28], [-7.57, -5.11, 40.67], [-8.26, 4.06, 38.95], [-7.57, -5.11, 38.34], [-8.26, -7.1, 37.24], [-7.57, -5.11, 35.84], [-8.95, -3.52, 34.75], [-8.27, 4.06, 34.13], [-5.5, -4.71, 32.42], [-8.27, 4.06, 31.83], [-7.58, -5.12, 30.65], [-6.88, -3.11, 48.92], [-8.26, -1.52, 47.79], [-8.95, -3.52, 47.17], [-8.26, -1.52, 45.47], [-9.64, 0.07, 44.86], [-6.88, -3.12, 43.75], [-6.19, -1.12, 42.38], [-6.88, -3.12, 41.28], [-8.26, -1.52, 40.67], [-6.88, -3.12, 38.95], [-8.26, -1.52, 38.34], [-8.95, -3.52, 37.24], [-8.26, -1.52, 35.84], [-9.64, 0.07, 34.75], [-6.88, -3.12, 34.12], [-6.19, -1.13, 32.4], [-6.88, -3.12, 31.81], [-8.28, -1.55, 30.66], [-4.81, 2.86, 48.92], [-6.19, 4.45, 47.79], [-6.88, 2.46, 47.17], [-6.19, 4.46, 45.47], [-5.5, -4.71, 44.86], [-4.81, 2.86, 43.75], [-4.12, 4.85, 42.38], [-4.81, 2.86, 41.28], [-6.19, 4.46, 40.67], [-4.81, 2.86, 38.95], [-6.19, 4.45, 38.34], [-6.88, 2.46, 37.24], [-6.19, 4.46, 35.84], [-5.5, -4.71, 34.75], [-4.82, 2.86, 34.13], [-4.12, 4.85, 32.43], [-4.82, 2.86, 31.84], [-6.19, 4.48, 30.69], [-5.5, 6.45, 48.92], [-4.81, -2.72, 47.79], [-5.5, -4.71, 47.17], [-4.81, -2.72, 45.47], [-6.19, -1.12, 44.86], [-5.5, 6.45, 43.75], [-2.74, -2.32, 42.38], [-5.5, 6.45, 41.28], [-4.81, -2.72, 40.67], [-5.5, 6.45, 38.95], [-4.81, -2.72, 38.34], [-5.5, -4.71, 37.24], [-4.81, -2.72, 35.84], [-6.19, -1.13, 34.74], [-5.5, 6.45, 34.13], [-2.73, -2.32, 32.42], [-5.5, 6.45, 31.83], [-4.79, -2.72, 30.65], [-4.12, -0.72, 48.92], [-5.5, 0.87, 47.79], [-6.19, -1.12, 47.17], [-5.5, 0.87, 45.47], [-6.88, 2.46, 44.86], [-4.12, -0.73, 43.75], [-3.43, 1.27, 42.38], [-4.12, -0.73, 41.28], [-5.5, 0.87, 40.67], [-4.12, -0.73, 38.95], [-5.5, 0.87, 38.34], [-6.19, -1.12, 37.24], [-5.5, 0.87, 35.84], [-6.89, 2.46, 34.75], [-4.12, -0.73, 34.12], [-3.44, 1.26, 32.42], [-4.12, -0.73, 31.8], [-5.52, 0.89, 30.66]], "relaxed_positions_A": [[-4.14, 7.18, 7.08], [-6.21, -1.2, 8.61], [-4.14, -2.39, 10.45], [-6.21, -3.59, 12.11], [-6.21, -1.2, 13.91], [-4.14, -2.39, 15.62], [-6.21, -3.59, 17.38], [-6.21, -1.2, 19.14], [-4.14, -2.39, 20.86], [-4.14, 0.0, 22.65], [-6.22, -1.19, 24.28], [-4.13, -2.39, 26.2], [-8.28, 0.02, 27.71], [-4.14, 0.0, 7.08], [-8.28, 2.39, 8.61], [-6.21, 1.2, 10.45], [-8.28, 0.0, 12.11], [-8.28, 2.39, 13.91], [-6.21, 1.2, 15.62], [-8.28, 0.0, 17.38], [-8.28, 2.39, 19.14], [-6.21, 1.2, 20.86], [-6.21, 3.59, 22.65], [-8.3, 2.39, 24.36], [-6.22, 1.2, 26.2], [0.0, 0.01, 27.72], [-10.35, 3.59, 7.08], [-4.14, 2.39, 8.61], [-2.07, 1.2, 10.45], [-4.14, 0.0, 12.11], [-4.14, 2.39, 13.91], [-2.07, 1.2, 15.62], [-4.14, 0.0, 17.38], [-4.14, 2.39, 19.14], [-2.07, 1.2, 20.86], [-2.07, 3.59, 22.65], [-4.14, 2.4, 24.34], [-2.06, 1.17, 26.19], [-6.2, 3.54, 27.69], [-2.07, 3.59, 7.08], [-6.21, 5.98, 8.61], [-4.14, 4.78, 10.45], [-6.21, 3.59, 12.11], [-6.21, 5.98, 13.91], [-4.14, 4.78, 15.62], [-6.21, 3.59, 17.38], [-6.21, 5.98, 19.14], [-4.14, 4.78, 20.86], [-4.14, 7.17, 22.65], [-6.22, 5.97, 24.34], [-4.14, 4.78, 26.15], [-6.22, -3.58, 27.71], [-6.21, 3.59, 7.08], [-8.28, -4.78, 8.61], [-8.28, 4.78, 10.45], [-10.36, 3.59, 12.11], [-8.28, -4.78, 13.91], [-8.28, 4.78, 15.62], [0.0, 0.0, 17.38], [-8.28, -4.78, 19.14], [-8.28, 4.78, 20.86], [-6.21, -3.59, 22.65], [-8.28, -4.79, 24.36], [-8.3, 4.78, 26.19], [-2.03, 3.63, 27.68], [-6.21, -3.59, 7.08], [-2.07, 5.98, 8.61], [-8.28, -2.39, 10.45], [-2.07, 3.59, 12.11], [-2.07, 5.98, 13.91], [-8.28, -2.39, 15.62], [-2.07, 3.59, 17.38], [-2.07, 5.98, 19.14], [-8.28, -2.39, 20.86], [-8.28, 0.0, 22.65], [-2.08, 5.98, 24.34], [-8.28, -2.41, 26.19], [-4.2, 7.19, 27.68], [-8.28, 0.0, 7.08], [-2.07, -1.2, 8.61], [-2.07, 8.37, 10.45], [-4.14, 7.17, 12.11], [-2.07, -1.2, 13.91], [-2.07, 8.37, 15.62], [-4.14, 7.17, 17.38], [-2.07, -1.2, 19.14], [-2.07, 8.37, 20.86], [0.0, 0.0, 22.65], [-2.07, -1.18, 24.35], [-2.05, 8.38, 26.19], [-4.14, -0.01, 27.71], [-2.05, 5.25, 48.92], [-3.43, 6.84, 47.78], [-4.12, 4.85, 47.16], [-3.43, 6.84, 45.46], [-2.74, -2.32, 44.85], [-2.05, 5.25, 43.74], [-9.65, 0.07, 42.38], [-2.05, 5.25, 41.27], [-3.43, 6.84, 40.66], [-2.05, 5.25, 38.94], [-3.43, 6.84, 38.33], [-4.12, 4.85, 37.23], [-3.43, 6.84, 35.85], [-2.74, -2.32, 34.75], [-2.05, 5.25, 34.14], [-9.64, 0.07, 32.45], [-2.05, 5.25, 31.84], [-3.4, 6.83, 30.73], [-2.74, 8.84, 48.92], [-2.05, -0.33, 47.78], [-2.74, -2.32, 47.16], [-2.05, -0.33, 45.46], [-3.43, 1.26, 44.85], [-2.74, 8.84, 43.74], [-8.26, -7.11, 42.38], [-2.74, 8.84, 41.27], [-2.05, -0.33, 40.66], [-2.74, 8.84, 38.94], [-2.05, -0.33, 38.33], [-2.74, -2.32, 37.23], [-2.05, -0.33, 35.85], [-3.43, 1.26, 34.75], [-2.74, 8.84, 34.14], [-8.26, -7.11, 32.45], [-2.73, 8.84, 31.83], [-2.04, -0.33, 30.69], [-1.36, 1.67, 48.92], [-2.74, 3.26, 47.78], [-3.43, 1.26, 47.16], [-2.74, 3.26, 45.46], [-4.12, 4.85, 44.85], [-1.36, 1.66, 43.74], [-8.95, -3.52, 42.38], [-1.36, 1.66, 41.27], [-2.74, 3.26, 40.66], [-1.36, 1.66, 38.94], [-2.74, 3.26, 38.33], [-3.43, 1.26, 37.23], [-2.74, 3.26, 35.85], [-4.12, 4.85, 34.75], [-1.36, 1.66, 34.14], [-8.95, -3.53, 32.45], [-1.36, 1.66, 31.83], [-2.77, 3.25, 30.74], [-7.57, 0.47, 48.92], [-8.95, 2.06, 47.78], [-9.64, 0.07, 47.16], [-8.95, 2.06, 45.46], [-8.26, -7.11, 44.85], [-7.57, 0.47, 43.74], [-6.88, 2.46, 42.38], [-7.57, 0.47, 41.27], [-8.95, 2.06, 40.66], [-7.57, 0.47, 38.94], [-8.95, 2.06, 38.33], [-9.64, 0.07, 37.23], [-8.95, 2.06, 35.85], [-8.26, -7.11, 34.75], [-7.57, 0.47, 34.13], [-6.89, 2.46, 32.45], [-7.57, 0.47, 31.81], [-8.96, 2.07, 30.69], [-8.26, 4.06, 48.92], [-7.57, -5.11, 47.78], [-8.26, -7.11, 47.16], [-7.57, -5.11, 45.46], [-8.95, -3.52, 44.85], [-8.26, 4.05, 43.74], [-5.5, -4.71, 42.38], [-8.26, 4.05, 41.27], [-7.57, -5.11, 40.66], [-8.26, 4.05, 38.94], [-7.57, -5.11, 38.33], [-8.26, -7.11, 37.23], [-7.57, -5.11, 35.85], [-8.95, -3.52, 34.75], [-8.26, 4.06, 34.14], [-5.51, -4.71, 32.45], [-8.27, 4.06, 31.83], [-7.58, -5.12, 30.69], [-6.88, -3.12, 48.92], [-8.26, -1.53, 47.78], [-8.95, -3.52, 47.16], [-8.26, -1.53, 45.46], [-9.64, 0.07, 44.85], [-6.88, -3.12, 43.74], [-6.19, -1.13, 42.38], [-6.88, -3.12, 41.27], [-8.26, -1.53, 40.66], [-6.88, -3.12, 38.94], [-8.26, -1.53, 38.33], [-8.95, -3.52, 37.23], [-8.26, -1.53, 35.85], [-9.64, 0.07, 34.75], [-6.88, -3.12, 34.13], [-6.19, -1.13, 32.43], [-6.88, -3.12, 31.81], [-8.27, -1.55, 30.7], [-4.81, 2.86, 48.92], [-6.19, 4.45, 47.78], [-6.88, 2.46, 47.16], [-6.19, 4.45, 45.46], [-5.5, -4.71, 44.85], [-4.81, 2.86, 43.74], [-4.12, 4.85, 42.38], [-4.81, 2.86, 41.27], [-6.19, 4.45, 40.66], [-4.81, 2.86, 38.94], [-6.19, 4.45, 38.33], [-6.88, 2.46, 37.23], [-6.19, 4.45, 35.85], [-5.5, -4.71, 34.75], [-4.81, 2.86, 34.14], [-4.12, 4.85, 32.46], [-4.82, 2.86, 31.84], [-6.19, 4.48, 30.73], [-5.5, 6.45, 48.92], [-4.81, -2.72, 47.78], [-5.5, -4.71, 47.16], [-4.81, -2.72, 45.46], [-6.19, -1.13, 44.85], [-5.5, 6.45, 43.74], [-2.74, -2.32, 42.38], [-5.5, 6.45, 41.27], [-4.81, -2.72, 40.66], [-5.5, 6.45, 38.94], [-4.81, -2.72, 38.33], [-5.5, -4.71, 37.23], [-4.81, -2.72, 35.85], [-6.19, -1.13, 34.74], [-5.5, 6.45, 34.14], [-2.73, -2.32, 32.45], [-5.5, 6.45, 31.84], [-4.79, -2.72, 30.7], [-4.12, -0.72, 48.92], [-5.5, 0.86, 47.78], [-6.19, -1.13, 47.16], [-5.5, 0.87, 45.46], [-6.88, 2.46, 44.85], [-4.12, -0.73, 43.74], [-3.43, 1.26, 42.38], [-4.12, -0.73, 41.27], [-5.5, 0.87, 40.66], [-4.12, -0.73, 38.94], [-5.5, 0.86, 38.33], [-6.19, -1.13, 37.23], [-5.5, 0.86, 35.85], [-6.89, 2.46, 34.75], [-4.12, -0.73, 34.13], [-3.44, 1.26, 32.45], [-4.12, -0.73, 31.81], [-5.52, 0.89, 30.7]], "largest_force_eV_per_A": 0.067}, "notes_on_the_results": {"warnings": ["Spin–orbit coupling may close or invert Ge₄As₂Te₇'s gap, so its edges may be out by a few tenths of an eV.", "In the slab of YOF, the elements' potentials have shifted from the bulk's by amounts that differ by 0.36 eV, and their mean places its edges.", "The comparison with measurements had no search of the whole zone, and took every spin–orbit shift from r²SCAN, so it doesn't test how the edges of Ge₄As₂Te₇ are found here."]}, "run_times": ["structure search with the learned potential PET-MAD and D3 (253 atoms): 482 s on 16 vCPUs (AMD EPYC).", "r²SCAN+rVV10 potentials and edges of a bulk crystal in our DFT code, 2 runs (6 to 13 atoms): 8 to 11 s each on 16 vCPUs (AMD EPYC).", "HSE06 band edges of a bulk crystal in our DFT code, 2 runs (6 to 13 atoms): 9 to 43 s each on 16 vCPUs (AMD EPYC).", "r²SCAN+rVV10 relaxation of a slab in our DFT code, 3 runs (91 to 253 atoms): 106 to 1,572 s each on 16 vCPUs (Intel Xeon).", "r²SCAN+rVV10 single point of a slab in our DFT code, 3 runs (91 to 253 atoms): 33 to 651 s each on 16 vCPUs (AMD EPYC, Intel Xeon).", "HSE06 band edges of Ge₄As₂Te₇, at listed points and over the zone, in our DFT code (13 atoms): 103 s on 16 vCPUs (AMD EPYC).", "HSE06 band edges of Ge₄As₂Te₇ over the zone, without and with spin–orbit coupling, each started from r²SCAN, in our DFT code (13 atoms): 436 s on 16 vCPUs (Intel Xeon).", "HSE06 band edges of YOF, at listed points and over the zone, in our DFT code (6 atoms): 13 s on 16 vCPUs (AMD EPYC)."]}